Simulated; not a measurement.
{"series": "Thermal ALD from MoO2I2 and O2", "what_changes": "the film or its face", "about": "These values are gathered from the members' own records, and the series may have further members that aren't given here. A pair of members is compared in the methods that have both. The methods disagree on it if two put it in opposite orders, each by more than any stated margin, and it's otherwise too close to tell if one is within that margin. Signs are counted likewise. A percentage is null where the mean size is within the margin. Agreement between methods doesn't show that they're right.", "quantities": [{"quantity": "the lowest temperature at which the precursor by itself goes on depositing its metal, or a carbide, nitride, oxide or phosphide of it, in K", "methods_and_checks": ["Our own mean-field simulations of thermal ALD on one face of the film, every 25 °C from 50 to 650 °C, with rate constants from plane-wave DFT: rev-vdW-DF2's structures and vibrations, and each functional's single points. Doses are 10 Pa of the precursor for 2 s and 100 Pa of each co-reactant for 10 s. optB88-vdW is close kin to rev-vdW-DF2, and RPBE has no dispersion, which can give a molecule a false barrier to landing. The model has only the film's own surface and buries free carbon only where a quantity says so, so it can miss the decomposition that ends a real window. It assumes that by-products never return, so that an uphill cycle can run, that a dose of Si or B limits itself, and that just one layer of a compound film can react in a cycle, and mixes freely. It also assumes that H and a co-reactant's own species don't crowd the precursor's, though in DFT's layers they do. Many windows rest on that, so a note gives rev-vdW-DF2's value with shared crowding where it differs. Each cycle has its own list of steps, whose choice can change a carbon-bearing precursor's growth hundreds of times, and decide whether there is any. A full layer can jam, since a step's products need their whole size in it, which can give a false lack of growth. Growth can be very sensitive to those sizes: making one residue 7% smaller cut one cycle's a hundredfold, and giving fragments that differ only in H their own sizes, in place of one, moved some onsets by over 200 K, in several functionals alike. Growth counts as the film's where it's near its composition, the precursor doesn't go on depositing with its residues, and no one foreign solid stays favoured, with over one atom a nm² of its foreign elements on the face, through all the doses (in unlimited growth, the precursor's) of the last cycle, or of most of the last ones where they swing. One usually is after some dose, so a real film may be impure. Growth doesn't count as self-limited where a longer dose of the precursor, or of a co-reactant with Al or Zn, was found to raise the deposit steeply, to several layers. All four functionals put every checked deposition from a halide, a carbonyl or RuO4 too far uphill, by about half of its enthalpy's mean size, so a lack of growth, or etching, may be false even where they agree. This model missed our pass mark against published processes (70% of each outcome right, and temperatures within 50 K, better than guessing their median and 75% in order). So did an earlier version, whose cases guided its changes. It ran at its own doses, on flat faces, and is fitted to no case, but wasn't built blind to any. Growth counted, self-limited or not, at any temperature that the paper tried, unless one foreign solid stayed favoured. The figures are rev-vdW-DF2's. Its new cases are too few for a pass. Of 6 processes that grew the metal, it grew it in 3, but all of those are just old cases with one more dose. In 6 that grew an oxide or a nitride, it grew no metal, but nothing else either. For 7 precursors, its temperatures of decomposition were a mean 219 K from the published ones (42% of the absolute temperature; +162 K with its sign), or 120 K (23%; +40 K) if their carbon can become graphite, against 85 K for guessing their median. Many of the published ones are only upper bounds, and one is disputed. On the old cases, which are no test of the changes, it grew the metal in 19 of the 24 that did (RPBE in 4, and rev-vdW-DF2 in 2 if every adsorbate crowds every other), and wrongly in 3 of the 11 that didn't. It was off by 78 K (16%; +58 K) in 18 lowest reported temperatures of growth, against 47 K for guessing, and by 267 K (50%; +255 K) in 8 of decomposition, or 126 K (24%; +37 K) with graphite, against 86 K. Temperatures outside 50 to 650 °C count as those ends, and without graphite 9 of the 15 precursors didn't decompose below 650 °C. Most of the processes that grew the metal burn the ligands of Ru, Rh or Ir, and none confirms the model's growth from a chloride, or of a silicide or an aluminide. The model also missed our pass mark on published processes for Co, Cu, Ni, Pt, W and four nitrides, with no silicide or aluminide among them. They were listed beforehand, but the model was then changed after runs on closely related cycles, and a few weren't calculated. In rev-vdW-DF2 it grew the metal in 13 of 15 that did (7 if every adsorbate crowds every other, and 4 in RPBE), though two of those were only a Cu precursor's own decomposition. The count stayed at 13 until more of nitrogen's steps were added, which made it 14, but that came after these results had been seen, so the gain is no test. It grew the metal in just 2 of 12 more that had been set aside as poorer tests. It grew a conducting nitride in 2 of 10 that did, and only from 450 °C. Of 28 that gave an oxide, another nitride or nothing, it wrongly grew the conductor in 11 (4 with that crowding), and nothing in 14. With O₂ or O₃ as the only co-reactant, all 12 processes of Co, Cu, Ni and W really gave oxides, but it gave the metal in 7. It was off by a mean 122 K (23% of the absolute temperature; +89 K with its sign) in 11 lowest reported temperatures of growth, most of all on the nitrides, against 79 K for guessing their median. In 11 temperatures of decomposition, many only bounds and none on Cu or Ni, it was off by 264 K (51%; +264 K), or 135 K (26%; +84 K) with graphite, against 66 K. Those figures count as 650 °C the 2 that didn't grow below that, and the 7 that didn't decompose (1 with graphite)."], "members": [{"member": "Mo(110)", "note": "None up to 923 K in rev-vdW-DF2, r²SCAN+rVV10, optB88-vdW and RPBE. In rev-vdW-DF2 MoO2I2's dose is over 10,000 times its vapour pressure at 50 to 75 °C, so it would probably just condense there. The model doesn't let it, so any growth there may be false. Near or below the simulated amounts of O*, DFT's layers rebuild the face or react, so their saturation is unsure, and a real face may go on reacting."}, {"member": "Mo(111)", "note": "None up to 923 K in RPBE. MoO2I or MoO3 leaves as fast as its vapour pressure in the model allows at 550 and 650 °C in rev-vdW-DF2; 550 to 650 °C in optB88-vdW. That rate is an upper bound, and the pressure can be several powers of ten off, so any etching, onset or end of growth there is unsure. In rev-vdW-DF2 MoO2I2's dose is over 10,000 times its vapour pressure at 50 to 75 °C, so it would probably just condense there. The model doesn't let it, so any growth there may be false. In rev-vdW-DF2 at 325 to 650 °C the cycles leave over 1.5 units of adsorbed oxide on each nm². Its crowding is from DFT's layers, which from 5 or 6 units a nm² are two storeys of linked oxide, so a real face may go on oxidising. Those curves are unsure among O*, and any oxyhalides keep their footprints. Near or below the simulated amounts of O*, DFT's layers rebuild the face or react, so their saturation is unsure, and a real face may go on reacting.", "rev-vdW-DF2": 523.0, "r²SCAN+rVV10": 573.0, "optB88-vdW": 498.0}, {"member": "Mo(321)", "note": "None up to 923 K in r²SCAN+rVV10 and RPBE. In RPBE it may lie at a temperature above 673 K whose equations couldn't be integrated. In the model all sites are alike, and each fragment and top has the best place that was found, so on this face every site can act as the step's edge, and the terraces have no paths of their own. MoO3 leaves as fast as its vapour pressure in the model allows at 650 °C in rev-vdW-DF2. That rate is an upper bound, and the pressure can be several powers of ten off, so any etching, onset or end of growth there is unsure. In rev-vdW-DF2 MoO2I2's dose is over 10,000 times its vapour pressure at 50 to 75 °C, so it would probably just condense there. The model doesn't let it, so any growth there may be false. Near or below the simulated amounts of O*, DFT's layers rebuild the face or react, so their saturation is unsure, and a real face may go on reacting.", "rev-vdW-DF2": 523.0, "optB88-vdW": 523.0}], "agreement": {"margin": 25.0, "all methods": {"on_each_member's_sign": {"agree": 2, "disagree": 0}, "on_each_pair's_order": {"agree": 0, "disagree": 0, "too_close_to_tell": 1}}, "optB88-vdW against rev-vdW-DF2": {"on_each_member's_sign": {"agree": 2, "disagree": 0}, "on_each_pair's_order": {"agree": 0, "disagree": 0, "too_close_to_tell": 1}, "mean_difference": -12.5, "mean_absolute_difference_as_percent_of_the_mean_size": 2.4, "mean_absolute_difference_in_changes_between_members_as_percent_of_their_mean_size": null}}}, {"quantity": "the width of the film's window of self-limited growth up to 400 °C, in K (25 for each temperature in it)", "methods_and_checks": ["Our own mean-field simulations of thermal ALD on one face of the film, every 25 °C from 50 to 650 °C, with rate constants from plane-wave DFT: rev-vdW-DF2's structures and vibrations, and each functional's single points. Doses are 10 Pa of the precursor for 2 s and 100 Pa of each co-reactant for 10 s. optB88-vdW is close kin to rev-vdW-DF2, and RPBE has no dispersion, which can give a molecule a false barrier to landing. The model has only the film's own surface and buries free carbon only where a quantity says so, so it can miss the decomposition that ends a real window. It assumes that by-products never return, so that an uphill cycle can run, that a dose of Si or B limits itself, and that just one layer of a compound film can react in a cycle, and mixes freely. It also assumes that H and a co-reactant's own species don't crowd the precursor's, though in DFT's layers they do. Many windows rest on that, so a note gives rev-vdW-DF2's value with shared crowding where it differs. Each cycle has its own list of steps, whose choice can change a carbon-bearing precursor's growth hundreds of times, and decide whether there is any. A full layer can jam, since a step's products need their whole size in it, which can give a false lack of growth. Growth can be very sensitive to those sizes: making one residue 7% smaller cut one cycle's a hundredfold, and giving fragments that differ only in H their own sizes, in place of one, moved some onsets by over 200 K, in several functionals alike. Growth counts as the film's where it's near its composition, the precursor doesn't go on depositing with its residues, and no one foreign solid stays favoured, with over one atom a nm² of its foreign elements on the face, through all the doses (in unlimited growth, the precursor's) of the last cycle, or of most of the last ones where they swing. One usually is after some dose, so a real film may be impure. Growth doesn't count as self-limited where a longer dose of the precursor, or of a co-reactant with Al or Zn, was found to raise the deposit steeply, to several layers. All four functionals put every checked deposition from a halide, a carbonyl or RuO4 too far uphill, by about half of its enthalpy's mean size, so a lack of growth, or etching, may be false even where they agree. This model missed our pass mark against published processes (70% of each outcome right, and temperatures within 50 K, better than guessing their median and 75% in order). So did an earlier version, whose cases guided its changes. It ran at its own doses, on flat faces, and is fitted to no case, but wasn't built blind to any. Growth counted, self-limited or not, at any temperature that the paper tried, unless one foreign solid stayed favoured. The figures are rev-vdW-DF2's. Its new cases are too few for a pass. Of 6 processes that grew the metal, it grew it in 3, but all of those are just old cases with one more dose. In 6 that grew an oxide or a nitride, it grew no metal, but nothing else either. For 7 precursors, its temperatures of decomposition were a mean 219 K from the published ones (42% of the absolute temperature; +162 K with its sign), or 120 K (23%; +40 K) if their carbon can become graphite, against 85 K for guessing their median. Many of the published ones are only upper bounds, and one is disputed. On the old cases, which are no test of the changes, it grew the metal in 19 of the 24 that did (RPBE in 4, and rev-vdW-DF2 in 2 if every adsorbate crowds every other), and wrongly in 3 of the 11 that didn't. It was off by 78 K (16%; +58 K) in 18 lowest reported temperatures of growth, against 47 K for guessing, and by 267 K (50%; +255 K) in 8 of decomposition, or 126 K (24%; +37 K) with graphite, against 86 K. Temperatures outside 50 to 650 °C count as those ends, and without graphite 9 of the 15 precursors didn't decompose below 650 °C. Most of the processes that grew the metal burn the ligands of Ru, Rh or Ir, and none confirms the model's growth from a chloride, or of a silicide or an aluminide. The model also missed our pass mark on published processes for Co, Cu, Ni, Pt, W and four nitrides, with no silicide or aluminide among them. They were listed beforehand, but the model was then changed after runs on closely related cycles, and a few weren't calculated. In rev-vdW-DF2 it grew the metal in 13 of 15 that did (7 if every adsorbate crowds every other, and 4 in RPBE), though two of those were only a Cu precursor's own decomposition. The count stayed at 13 until more of nitrogen's steps were added, which made it 14, but that came after these results had been seen, so the gain is no test. It grew the metal in just 2 of 12 more that had been set aside as poorer tests. It grew a conducting nitride in 2 of 10 that did, and only from 450 °C. Of 28 that gave an oxide, another nitride or nothing, it wrongly grew the conductor in 11 (4 with that crowding), and nothing in 14. With O₂ or O₃ as the only co-reactant, all 12 processes of Co, Cu, Ni and W really gave oxides, but it gave the metal in 7. It was off by a mean 122 K (23% of the absolute temperature; +89 K with its sign) in 11 lowest reported temperatures of growth, most of all on the nitrides, against 79 K for guessing their median. In 11 temperatures of decomposition, many only bounds and none on Cu or Ni, it was off by 264 K (51%; +264 K), or 135 K (26%; +84 K) with graphite, against 66 K. Those figures count as 650 °C the 2 that didn't grow below that, and the 7 that didn't decompose (1 with graphite)."], "members": [{"member": "Mo(110)", "note": "In rev-vdW-DF2 MoO2I2's dose is over 10,000 times its vapour pressure at 50 to 75 °C, so it would probably just condense there. The model doesn't let it, so any growth there may be false. Near or below the simulated amounts of O*, DFT's layers rebuild the face or react, so their saturation is unsure, and a real face may go on reacting.", "rev-vdW-DF2": 0.0, "r²SCAN+rVV10": 0.0, "optB88-vdW": 0.0, "RPBE": 0.0}, {"member": "Mo(111)", "note": "MoO2 or MoO2I or MoO3 leaves as fast as its vapour pressure in the model allows at 550 and 625 to 650 °C in rev-vdW-DF2; 550 to 650 °C in optB88-vdW; 350 to 375 and 625 to 650 °C in RPBE. That rate is an upper bound, and the pressure can be several powers of ten off, so any etching, onset or end of growth there is unsure. In rev-vdW-DF2 MoO2I2's dose is over 10,000 times its vapour pressure at 50 to 75 °C, so it would probably just condense there. The model doesn't let it, so any growth there may be false. Up to 400 °C the film is etched as MoO3 in only some functionals (350 to 400 °C in RPBE), so that may be their error. At 350 °C that gas's vapour pressure is about 1e-16 Pa in rev-vdW-DF2, 1e-20 Pa in r²SCAN+rVV10, 1e-17 Pa in optB88-vdW and 1e-5 Pa in RPBE. In rev-vdW-DF2 at 325 to 650 °C the cycles leave over 1.5 units of adsorbed oxide on each nm². Its crowding is from DFT's layers, which from 5 or 6 units a nm² are two storeys of linked oxide, so a real face may go on oxidising. Those curves are unsure among O*, and any oxyhalides keep their footprints. Near or below the simulated amounts of O*, DFT's layers rebuild the face or react, so their saturation is unsure, and a real face may go on reacting.", "rev-vdW-DF2": 0.0, "r²SCAN+rVV10": 0.0, "optB88-vdW": 0.0, "RPBE": 0.0}, {"member": "Mo(321)", "note": "In the model all sites are alike, and each fragment and top has the best place that was found, so on this face every site can act as the step's edge, and the terraces have no paths of their own. MoO3 leaves as fast as its vapour pressure in the model allows at 650 °C in rev-vdW-DF2. That rate is an upper bound, and the pressure can be several powers of ten off, so any etching, onset or end of growth there is unsure. In rev-vdW-DF2 MoO2I2's dose is over 10,000 times its vapour pressure at 50 to 75 °C, so it would probably just condense there. The model doesn't let it, so any growth there may be false. Near or below the simulated amounts of O*, DFT's layers rebuild the face or react, so their saturation is unsure, and a real face may go on reacting.", "rev-vdW-DF2": 0.0, "r²SCAN+rVV10": 0.0, "optB88-vdW": 0.0, "RPBE": 0.0}], "agreement": {"margin": 25.0, "all methods but RPBE": {"on_each_member's_sign": {"agree": 0, "disagree": 0, "too_close_to_tell": 3}, "on_each_pair's_order": {"agree": 0, "disagree": 0, "too_close_to_tell": 3}}, "all methods": {"on_each_member's_sign": {"agree": 0, "disagree": 0, "too_close_to_tell": 3}, "on_each_pair's_order": {"agree": 0, "disagree": 0, "too_close_to_tell": 3}}, "r²SCAN+rVV10 against rev-vdW-DF2": {"on_each_member's_sign": {"agree": 0, "disagree": 0, "too_close_to_tell": 3}, "on_each_pair's_order": {"agree": 0, "disagree": 0, "too_close_to_tell": 3}, "mean_difference": 0.0, "mean_absolute_difference_as_percent_of_the_mean_size": null, "mean_absolute_difference_in_changes_between_members_as_percent_of_their_mean_size": null}, "optB88-vdW against rev-vdW-DF2": {"on_each_member's_sign": {"agree": 0, "disagree": 0, "too_close_to_tell": 3}, "on_each_pair's_order": {"agree": 0, "disagree": 0, "too_close_to_tell": 3}, "mean_difference": 0.0, "mean_absolute_difference_as_percent_of_the_mean_size": null, "mean_absolute_difference_in_changes_between_members_as_percent_of_their_mean_size": null}, "RPBE against rev-vdW-DF2": {"on_each_member's_sign": {"agree": 0, "disagree": 0, "too_close_to_tell": 3}, "on_each_pair's_order": {"agree": 0, "disagree": 0, "too_close_to_tell": 3}, "mean_difference": 0.0, "mean_absolute_difference_as_percent_of_the_mean_size": null, "mean_absolute_difference_in_changes_between_members_as_percent_of_their_mean_size": null}}}]}